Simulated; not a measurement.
{"title": "Diffusion of Ni through CoSi₂, as an interstitial", "series": ["Guests in CoSi₂, between the sites", "Ni in silicides, between the sites"], "method": "Plane-wave PAW DFT in our DFT code, in a neutral periodic cell of the ideal crystal, of fixed size, at 0 K, with no zero-point energy or spin–orbit coupling. The learned potential PET-OMat-S 1.0 proposed starting structures, and gives none of the values. r²SCAN relaxed them with quicker settings: a 2×2×2 k-mesh, a smearing of 0.2 eV, coarser grids, larger cores for a host's late metals, and plane waves that fade out around 390 eV. r²SCAN's energies are single points at those structures, on a 5×5×5 mesh (interpolated from a coarser one) with that cutoff at 510 eV and a search for lower electronic and magnetic states, and are extrapolated from a smearing of 0.1 eV to none. PBEsol, RPBE and optB86b-vdW gave single points on the coarse mesh, with spin only where r²SCAN has moments and with those structures stretched to each one's own lattice, and take r²SCAN's correction for the mesh.", "search": "Since a low form had been set aside, a wider search let a displaced atom go about 6.2 Å from the guest, in place of 4.7. That one is kept, and with the quicker settings its highest saddle lay 0.04 eV lower in r²SCAN. In it the potential found 29 forms and tried 161 paths between them. Over all the searches, r²SCAN made 53 relaxations, screened the saddles that could matter by single points, and made 27 climbing-image elastic bands, from bent starts. No saddle's vibrations were calculated. The search lets the guest push out a host atom that stays near, but adds no other defect to the ideal crystal. This is diffusion through the perfect lattice, while in a real film grain boundaries are often much faster.", "definitions": "The migration barrier is the highest saddle of the lowest path found on which the guest can travel without end, over the defect's lowest form. The highest saddle over the guest's own element is the solution energy plus the barrier. The guest comes from face-centred cubic Ni, whose atoms' moments, in μB, are 0.7 in r²SCAN, 0.6 in PBEsol, 0.7 in RPBE and 0.6 in optB86b-vdW. A relaxation volume is by how much the defect would swell a free crystal, and directions are on the conventional cell's three axes.", "known_errors": "Interstitials' barriers in compounds haven't been checked against measurements. In tests, a final mesh 1.6 times as dense moved 9 barriers by 0.01 eV on average (0.4% of their size, and 0.03 eV at most), and 21 vacancies' formation energies by 0.03 eV on average (1.4% of their size, and 0.13 eV at most). Cells of twice the size moved 14 barriers by 0.09 eV on average (3.0% of their size, and 0.39 eV at most), and 12 vacancies' formation energies by 0.07 eV on average (2.3% of their size, and 0.29 eV at most). VASP in our DFT code's place moved 7 barriers by 0.01 eV on average (0.3% of their size, and 0.02 eV at most), and 4 vacancies' formation energies by 0.01 eV on average (0.3% of their size, and 0.02 eV at most). The search can miss a lower path or form. Of 53 routes that a test searched again, twice as hard and with other potentials, 4 ended with a saddle or a resting form over 0.1 eV lower, and 2 with one that much higher, by up to 23% of the barrier. ", "host": {"name": "CoSi₂", "structure": "fluorite", "space_group": "Fm-3m (225)", "r²SCAN lattice constants, Å": [5.316, 5.316, 5.316], "r²SCAN bulk modulus, GPa": 197, "supercell": "192 sites, at least 15.04 Å from their images", "formation energy, eV per atom": {"r²SCAN": -0.41, "PBEsol": -0.58, "RPBE": -0.41, "optB86b-vdW": -0.45}, "r²SCAN mean Bader charges, e": {"Co": -1.16, "Si": 0.58}, "r²SCAN chemical potentials, in eV from the pure elements'": {"Co-rich": {"Co": 0.0, "Si": -0.62}, "Si-rich": {"Co": -1.23, "Si": 0.0}}}, "values": {"migration barrier, eV": {"r²SCAN": 3.0, "PBEsol": 2.9, "RPBE": 2.63, "optB86b-vdW": 2.74}, "solution energy, eV": {"r²SCAN": -0.85, "PBEsol": -0.94, "RPBE": -0.67, "optB86b-vdW": -0.68}, "highest saddle over the guest's own element, eV": {"r²SCAN": 2.14, "PBEsol": 1.96, "RPBE": 1.96, "optB86b-vdW": 2.07}, "directions": "That barrier is for travel in all three dimensions.", "agreement": "r²SCAN, PBEsol, RPBE and optB86b-vdW put the migration barrier from 2.63 to 3.00 eV, a spread of 12% of r²SCAN's value."}, "rates": {"about": "Each is log₁₀ of a rate in s⁻¹, as ν exp(−E/kT) with that functional's energy. ν is 5.3 THz, the frequency in a sine-shaped well of the limiting hop's r²SCAN height, length and mass. That leaves out the entropy and the number of equivalent hops, which can add two or more decades, and an error of 0.1 eV is 0.75 decades at 400 °C.", "one interstitial's passages over the highest saddle": {"100 °C": {"r²SCAN": -27.7, "PBEsol": -26.4, "RPBE": -22.8, "optB86b-vdW": -24.3}, "400 °C": {"r²SCAN": -9.7, "PBEsol": -9.0, "RPBE": -7.0, "optB86b-vdW": -7.8}, "800 °C": {"r²SCAN": -1.3, "PBEsol": -0.9, "RPBE": 0.4, "optB86b-vdW": -0.2}}}, "the lowest form, in r²SCAN": {"form": "The guest is on a site of Co, 0.01 Å from its centre. An atom of Co (5.9 Å from the guest) lies off the sites, 2.41 Å from an atom of Si.", "guest's nearest atoms' distances, Å": {"Si": [2.32, 2.32, 2.33, 2.33, 2.33, 2.33, 2.33, 2.34]}, "guest's Bader charge, e": -1.14, "guest's Bader volume, Å³": 13.6, "guest's moment, μB": 0.0, "relaxation volume, Å³": 3.4, "atoms around the guest (x y z from it, Å)": "Si 1.34 1.34 -1.34; Si 1.34 1.34 1.34; Si 1.33 -1.36 1.34; Si -1.36 1.33 1.34; Si -1.36 1.33 -1.34; Si 1.34 -1.35 -1.34; Si -1.35 -1.35 1.34; Si -1.35 -1.35 -1.34"}, "the highest saddle, in r²SCAN": {"on a hop in which": "an atom of Co moves 2.71 Å", "that atom's nearest atoms' distances, Å": {"Si": [2.18, 2.18, 2.18, 2.18]}, "guest's nearest atoms' distances, Å": {"Si": [2.41, 2.41, 2.42, 2.42, 2.45, 2.45, 2.45, 2.46], "Co": [2.55, 2.55, 2.55, 2.55, 2.61]}, "guest's Bader charge, e": -0.16, "guest's Bader volume, Å³": 10.1, "guest's moment, μB": 0.0, "relaxation volume, Å³": 10.0, "atoms around the guest (x y z from it, Å)": "Si 1.41 -1.41 -1.37; Si -1.41 1.41 -1.37; Si 1.41 1.41 -1.36; Si -1.41 -1.41 -1.37; Si 1.40 -1.40 1.44; Si 1.40 1.40 1.44; Si -1.40 1.41 1.44; Si -1.41 -1.41 1.44; Co 0.00 -2.55 -0.01; Co -2.55 0.00 -0.01; Co 2.55 0.00 -0.01; Co 0.00 2.55 -0.01; Co 0.00 0.00 2.61"}, "path": {"about": "Energies here are r²SCAN's with the quicker settings, over form A, which is the lowest with the final ones. These hops can be repeated without end, and each round advances the guest by 3.76 Å along [1 0 1] on average.", "forms": {"A": {"energy, eV": 0.0, "form": "The guest is on a site of Co, 0.01 Å from its centre. An atom of Co (5.9 Å from the guest) lies off the sites, 2.41 Å from an atom of Si."}, "B": {"energy, eV": 0.09, "form": "The guest is on a site of Co, 0.06 Å from its centre. An atom of Co (2.6 Å from the guest) lies off the sites, 2.4 Å from an atom of Si."}, "C": {"energy, eV": 1.86, "form": "The guest lies off the sites, 2.28 Å from the nearest. Empty or shared site: Co (2.6 Å from the guest). An atom of Co (5.2 Å from the guest) lies off the sites, 2.36 Å from an atom of Si."}, "D": {"energy, eV": 0.39, "form": "The guest lies off the sites, 2.3 Å from the nearest."}, "E": {"energy, eV": 1.63, "form": "The guest is on a site of Co, 0.06 Å from its centre. Empty or shared site: Co (3.7 Å from the guest). An atom of Co (2.6 Å from the guest) lies off the sites, 2.31 Å from an atom of Si. An atom of Co (5.8 Å from the guest) lies off the sites, 2.32 Å from an atom of Si."}, "F": {"energy, eV": 1.44, "form": "The guest is on a site of Co, 0.04 Å from its centre. Empty or shared site: Co (6.6 Å from the guest). An atom of Co (4.7 Å from the guest) lies off the sites, 2.33 Å from an atom of Si. An atom of Co (6.0 Å from the guest) lies off the sites, 2.33 Å from an atom of Si."}, "G": {"energy, eV": 0.01, "form": "The guest is on a site of Co, 0.05 Å from its centre. An atom of Co (4.7 Å from the guest) lies off the sites, 2.4 Å from an atom of Si."}}, "hops": [{"from": "B", "to": "C", "in which": "the guest moves 2.69 Å", "top, eV": 2.51}, {"from": "C", "to": "D", "in which": "an atom of Co moves 2.71 Å", "top, eV": 2.92}, {"from": "D", "to": "C", "in which": "an atom of Co moves 2.71 Å", "top, eV": 2.92}, {"from": "C", "to": "B", "in which": "the guest moves 2.69 Å", "top, eV": 2.51}, {"from": "B", "to": "E", "in which": "an atom of Co moves 2.61 Å", "top, eV": 2.79}, {"from": "E", "to": "A", "in which": "an atom of Co moves 2.61 Å", "top, eV": 2.77}, {"from": "A", "to": "F", "in which": "an atom of Co moves 2.6 Å", "top, eV": 2.73}, {"from": "F", "to": "G", "in which": "an atom of Co moves 2.61 Å", "top, eV": 2.75}, {"from": "G", "to": "F", "in which": "an atom of Co moves 2.61 Å", "top, eV": 2.75}, {"from": "F", "to": "A", "in which": "an atom of Co moves 2.6 Å", "top, eV": 2.73}, {"from": "A", "to": "E", "in which": "an atom of Co moves 2.61 Å", "top, eV": 2.77}, {"from": "E", "to": "B", "in which": "an atom of Co moves 2.61 Å", "top, eV": 2.79}]}, "run_times": ["r²SCAN relaxation of the perfect supercell, in our DFT code (192 atoms): 121 s on 16 vCPUs (AMD EPYC).", "r²SCAN single points at the full cutoff, on the fine mesh with a search for lower electronic states, and on the coarse mesh, in our DFT code, 5 runs (192 to 193 atoms): 898 to 1,790 s each on 32 vCPUs (AMD EPYC, Intel Xeon).", "single points in PBEsol, RPBE, optB86b-vdW, in our DFT code, 2 runs (192 to 193 atoms): 211 to 3,263 s each on 8 vCPUs (AMD EPYC, Intel Xeon).", "relaxations of a reference crystal or molecule in each functional, in our DFT code, 8 runs (1 to 8 atoms): 6 to 29 s each on 8 vCPUs (AMD EPYC).", "a search for forms and paths with the learned potential PET-OMat-S 1.0, which only proposes structures, 2 runs (193 atoms): 3,142 to 3,721 s each on 8 vCPUs (AMD EPYC).", "a stretch of the search for the lowest path, which is many r²SCAN relaxations and elastic bands, in our DFT code, 11 runs (193 atoms): 12 to 4,120 s each on 16 vCPUs (AMD EPYC, AMD EPYC 9755, Intel Xeon).", "r²SCAN single points at the full cutoff, on the fine mesh with a search for lower electronic states, and on the coarse mesh, in our DFT code (193 atoms): 109 s on one H100."]}